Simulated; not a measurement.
{"formula": "Y5Sn3S", "space_group": "P6_3/mcm", "property": "plasma frequency and Fermi velocity", "method": {"name": "r²SCAN", "program": "The DFT code and BoltzTraP2 26.3.1", "known_error": "In our tests on 28 metals, its plasma frequencies missed the measured ones by 13% in the median and were mostly too high, most of all in the magnets Fe and FeSn, at 1.7 and 2.6 times the measured."}, "notes": ["BoltzTraP2 interpolated the bands from 616 irreducible k-points. The sums over the Fermi surface are at 300 K, without spin–orbit coupling. The plasma frequency is Drude's, unscreened. All electrons are taken to have one mean free path λ, which isn't calculated. Correlations that make electrons heavier are left out."], "values": {"plasma_frequency_eV": 1.6, "rms_fermi_velocity_1e5_m_per_s": 2.36, "resistivity_times_mean_free_path_1e-16_ohm_m2": 48.4, "lowest_plasma_frequency_eV": 1.5, "highest_plasma_frequency_eV": 1.79, "resistivity_times_mean_free_path_along_best_axis_1e-16_ohm_m2": 34.1, "resistivity_times_mean_free_path_along_worst_axis_1e-16_ohm_m2": 61.4}, "structure": {"cell": {"a": 9.025, "c": 6.686}, "sites": [["Y", "4d", "1/3", "2/3", 0], ["Y", "6g", 0.2445, 0, 0.25], ["Sn", "6g", 0.6023, 0, 0.25], ["S", "2b", 0, 0, 0]], "relaxed_in": "r²SCAN", "starting_structure": "a guess, made by putting other elements into another crystal's structure, and relaxing or resizing it with learned potentials"}, "ground_state": {"method": "r²SCAN", "program": "dft", "energy_above_hull_meV_per_atom": 0, "magnetic_order": "none"}, "notes_on_the_results": {"notes": ["The plasma frequency is 1.50 eV in the ab plane and 1.79 along c, with a root mean square of 1.60. On their own k-mesh, these sums have 0.46 states per eV and atom at the Fermi level.", "The resistivity times λ is 61.4 × 10⁻¹⁶ Ω m² in the ab plane and 34.1 along c, with a harmonic mean of 48.4."]}, "run_times": {"this_property": ["r²SCAN single point with band energies, 9 runs (18 atoms, 150 k-points): from 11 s (bands at 20 k-points) to 57 s (bands at 616 k-points) on 16 vCPUs (AMD EPYC), summing to 5.5 min.", "BoltzTraP2, band interpolation and Boltzmann transport, 5 runs (18 atoms, 7 bands): from 3 s (20 irreducible k-points) to 8 s (616 irreducible k-points) on 4 vCPUs (AMD EPYC), summing to 21 s.", "Together these used 89 vCPU-minutes."]}}